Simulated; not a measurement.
{"formula": "Lu5Ga3O", "space_group": "I4/mcm", "property": "plasma frequency and Fermi velocity", "method": {"name": "r²SCAN", "program": "The DFT code and BoltzTraP2 26.3.1", "known_error": "In our tests on 28 metals, its plasma frequencies missed the measured ones by 13% in the median and were mostly too high, most of all in the magnets Fe and FeSn, at 1.7 and 2.6 times the measured."}, "notes": ["BoltzTraP2 interpolated the bands from 380 irreducible k-points. The sums over the Fermi surface are at 300 K, without spin–orbit coupling. The plasma frequency is Drude's, unscreened. All electrons are taken to have one mean free path λ, which isn't calculated. Correlations that make electrons heavier are left out."], "caution": "Some of these results are doubtful; see the notes after them.", "values": {"plasma_frequency_eV": 1.19, "rms_fermi_velocity_1e5_m_per_s": 3.2, "resistivity_times_mean_free_path_1e-16_ohm_m2": 128, "lowest_plasma_frequency_eV": 1.1, "highest_plasma_frequency_eV": 1.36, "resistivity_times_mean_free_path_along_best_axis_1e-16_ohm_m2": 96.5, "resistivity_times_mean_free_path_along_worst_axis_1e-16_ohm_m2": 153}, "structure": {"cell": {"a": 7.464, "c": 13.728}, "sites": [["Lu", "4c", 0, 0, 0], ["Lu", "16l", 0.1593, 0.6593, 0.1493], ["Ga", "4a", 0, 0, 0.25], ["Ga", "8h", 0.3739, 0.8739, 0], ["O", "4b", 0, 0.5, 0.25]], "relaxed_in": "r²SCAN", "starting_structure": "a guess, made by putting other elements into another crystal's structure, and relaxing or resizing it with learned potentials"}, "ground_state": {"method": "r²SCAN", "program": "dft", "energy_above_hull_meV_per_atom": 0, "magnetic_order": "none"}, "notes_on_the_results": {"notes": ["The plasma frequency is 1.10 eV in the ab plane and 1.36 along c, with a root mean square of 1.19. On their own k-mesh, these sums have 0.11 states per eV and atom at the Fermi level.", "The resistivity times λ is 153 × 10⁻¹⁶ Ω m² in the ab plane and 96.5 along c, with a harmonic mean of 128.", "In this method it has few carriers, whose number rests on a slight overlap of the bands, so these figures are only rough.", "The remaining notes are on the crystal's structure and ground state.", "The ground state's bands, in r²SCAN, touch or overlap only slightly, and that functional can close a real gap."]}, "run_times": {"this_property": ["r²SCAN single point with band energies, 7 runs (18 atoms, 147 k-points): from 13 s (bands at 27 k-points) to 68 s (bands at 380 k-points) on 16 vCPUs (AMD EPYC), summing to 5.2 min.", "BoltzTraP2, band interpolation and Boltzmann transport, 4 runs (18 atoms): from 2 s (7 bands, 27 irreducible k-points) to 3 s (8 bands, 380 irreducible k-points) on 4 vCPUs (Intel Xeon), summing to 9 s.", "Together these used 84 vCPU-minutes."]}}